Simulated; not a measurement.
{"series": "Local modes of C_Si–H_i(-1) across hosts", "what_changes": "the host", "about": "These values are gathered from the members' own records, and the series may have further members that aren't given here. A pair of members is compared in the methods that have both. The methods disagree on it if two put it in opposite orders, each by more than any stated margin, and it's otherwise too close to tell if one is within that margin. Signs are counted likewise. A percentage is null where the mean size is within the margin. Agreement between methods doesn't show that they're right.", "quantities": [{"quantity": "the harmonic wavenumber of the highest local vibrational mode of the defect's light atoms and their neighbours, in cm⁻¹", "methods_and_checks": ["Plane-wave PAW DFT in VASP, by finite displacements, in cells of 64 to 224 sites. Each method relaxes the defect itself, on one fixed lattice. A mode counts as local only outside the host's phonon bands, so a defect with none may still vibrate faster than one whose mode lies in a gap between them. Another method's value is for the mode that is highest in r²SCAN, though it may not be that method's own highest. It's r²SCAN's value times their ratio, which may be from a smaller cell or fewer k-points. A small v is a vacancy. For modes of H, r²SCAN passed a check against 43 measured lines, mostly stretches, in Si, Ge, III–V and II–VI compounds and oxides. Taking the anharmonic fundamental where one is given, it was 3.3% off on average and 12% at worst, and its changes between defects in one host were 15% off, with the right sign in all 61 that were over 3%. Ten of those stretches have only a harmonic value, which was 5% too high on average. With the same anharmonic shifts, HSE06 was about 4% off (mostly too high), PBEsol 6% (mostly too low) and RPBE 3%."], "members": [{"member": "4H-SiC", "note": "In r²SCAN it lies 171% above the host's phonon bands. The light atom with the largest share is H (93%), which is nearest to C at 1.10 Å.", "r²SCAN": 2592.0, "HSE06": 2698.0, "PBEsol": 2205.0, "RPBE": 2444.0}, {"member": "silicon", "note": "In r²SCAN it lies 332% above the host's phonon bands. The light atom with the largest share is H (92%), which is nearest to C at 1.14 Å.", "r²SCAN": 2243.0, "HSE06": 2376.0, "PBEsol": 2225.0, "RPBE": 2257.0}, {"member": "α-quartz SiO₂", "note": "In r²SCAN it lies 145% above the host's phonon bands. The light atom with the largest share is H (90%), which is nearest to C at 1.09 Å.", "r²SCAN": 3008.0, "HSE06": 3032.0, "PBEsol": 2828.0, "RPBE": 2930.0}, {"member": "β-Si₃N₄", "note": "In r²SCAN it lies 170% above the host's phonon bands. The light atom with the largest share is H (92%), which is nearest to C at 1.09 Å.", "r²SCAN": 3024.0, "HSE06": 3060.0, "PBEsol": 2905.0, "RPBE": 2984.0}], "agreement": {"margin": 10.0, "all methods": {"on_each_member's_sign": {"agree": 4, "disagree": 0}, "on_each_pair's_order": {"agree": 5, "disagree": 1}}, "HSE06 against r²SCAN": {"on_each_member's_sign": {"agree": 4, "disagree": 0}, "on_each_pair's_order": {"agree": 6, "disagree": 0}, "mean_difference": 74.8, "mean_absolute_difference_as_percent_of_the_mean_size": 2.8, "mean_absolute_difference_in_changes_between_members_as_percent_of_their_mean_size": 14.4}, "PBEsol against r²SCAN": {"on_each_member's_sign": {"agree": 4, "disagree": 0}, "on_each_pair's_order": {"agree": 5, "disagree": 1}, "mean_difference": -176.0, "mean_absolute_difference_as_percent_of_the_mean_size": 6.5, "mean_absolute_difference_in_changes_between_members_as_percent_of_their_mean_size": 42.3}, "RPBE against r²SCAN": {"on_each_member's_sign": {"agree": 4, "disagree": 0}, "on_each_pair's_order": {"agree": 6, "disagree": 0}, "mean_difference": -63.0, "mean_absolute_difference_as_percent_of_the_mean_size": 2.6, "mean_absolute_difference_in_changes_between_members_as_percent_of_their_mean_size": 19.0}}}]}